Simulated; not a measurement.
{"formula": "AgAl5Te8", "space_group": "C2", "property": "orbital make-up of the electronic states", "method": {"name": "r²SCAN+rVV10, with Löwdin's projections of the states", "program": "our DFT code", "known_error": "In our tests on 61 crystals, our DFT code and VASP agreed within 0.05 eV on a centre and 1 point on a share nine times in ten, but another choice of orbitals often changes a share by 10 to 60% of itself, and typically moves a centre by 0.1 eV, or by 0.3 for an early metal's d and 0.7 for a metal's p."}, "notes": ["Our DFT code projects the states on free atoms' orbitals, made orthogonal by Löwdin's method, and our own script averages over energy, so counts and shares are approximate.", "A shell's centre is the mean energy of the middle 80% of its filled states, over all its element's atoms, and its marks are the means around their 10% and 90% points. Its count includes its share of the bonds, so a formally empty shell has one too.", "Energies are from the valence-band top, and states are counted down to −12 eV, or −17 for Al 3p, Te 5s and Te 5p. A shell may have gaps between its marks, so its centre is a mean and needn't be a level. Weight in a distant band can pull a mark far out, and the centre too.", "The shares of the highest filled and the lowest empty state are means over any states that are degenerate with them. Those within 0.3 eV can differ, since a flatter band nearby can outweigh that state.", "These states are calculated without spin–orbit coupling, which would split Te 5p.", "The remaining notes are on the crystal's structure and ground state.", "r²SCAN+rVV10 puts Cu's and Ag's filled d levels too high, so such a compound's gap is typically 0.6 to 1.1 eV too narrow, and can close.", "With spin–orbit coupling a gap in r²SCAN+rVV10 is usually too narrow, so it needn't be nearer the real one than the gap without."], "caution": "Some of these results are doubtful; see the notes after them.", "values": {"filled_shells": {"Ag 4d": {"electrons_per_atom": 9.9, "centre_eV": -3.59, "lower_mark_eV": -4.3, "upper_mark_eV": -1.8}, "Al 3p": {"electrons_per_atom": 1.8, "centre_eV": null, "lower_mark_eV": null, "upper_mark_eV": -1.7}, "Te 5s": {"electrons_per_atom": 1.7, "centre_eV": -11.21, "lower_mark_eV": -12.0, "upper_mark_eV": -6.9}, "Te 5p": {"electrons_per_atom": 4.4, "centre_eV": -2.67, "lower_mark_eV": -5.3, "upper_mark_eV": -0.7}}, "shares_within_0.3_eV_of_the_valence_band_top_percent": {"Te 5p": 82, "Ag 4d": 9, "Al 3p": 3, "Te 5s": 1, "the rest": 4}, "shares_within_0.3_eV_of_the_conduction_band_bottom_percent": {"Te 5p": 24, "Al 3p": 19, "Te 5s": 11, "the rest": 46}, "shares_of_the_highest_filled_state_percent": {"Te 5p": 83, "Ag 4d": 10, "Al 3p": 2, "Te 5s": 1, "the rest": 5}, "shares_of_the_lowest_empty_state_percent": {"Te 5p": 19, "Al 3p": 17, "Te 5s": 14, "the rest": 49}}, "structure": {"cell": {"a": 8.554, "b": 11.873, "c": 8.578, "beta": 90.35}, "sites": [["Ag", "2a", 0, 0, 0], ["Al", "2a", 0, 0.4823, 0], ["Al", "2b", 0, 0.0104, 0.5], ["Al", "2b", 0, 0.4946, 0.5], ["Al", "4c", 0.2367, 0.2461, 0.2493], ["Te", "4c", 0.0042, 0.6255, 0.2477], ["Te", "4c", 0.023, 0.1363, 0.7425], ["Te", "4c", 0.2436, 0.8679, 0.4879], ["Te", "4c", 0.2468, 0.3571, 0.989]], "relaxed_in": "r²SCAN+rVV10", "starting_structure": "a guess, made by putting other elements into another crystal's structure, and relaxing or resizing it with learned potentials"}, "ground_state": {"method": "r²SCAN+rVV10", "program": "our DFT code", "energy_above_hull_meV_per_atom": 1, "magnetic_order": "none"}, "notes_on_the_results": {"notes": ["Part of Al 3p lies far down, among the s bands, which pull its lower mark down to −11.5 eV, and can pull its centre too, which comes out at −4.96 eV, so neither is given as a value.", "The rest of the states lies in shells that aren't named, such as most elements' outer s, or in no orbital, as between the atoms. At the conduction-band bottom it is so large that the named shells are a poor description. Most metals' empty p shells aren't projected on, so their neighbours' counts and shares take in part of that weight."]}, "run_times": {"this_property": ["Our DFT code, r²SCAN+rVV10 single point with density of states (14 atoms, 48 k-points, 448-point k-mesh for the density of states): 74 s on 16 vCPUs (AMD EPYC)."]}}